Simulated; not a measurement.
{"formula": "Fr3PbHg2F9", "space_group": "P-3m1", "property": "Bader charges", "method": {"name": "r²SCAN, with Bader's analysis of the density", "program": "our DFT code", "known_error": "In our tests on over 100 crystals, our DFT code's and VASP's mean charges of an element differed by 0.01 e in the median, and by about 0.3 e at most, in perchlorates, where our DFT code's match a calculation with all the electrons."}, "notes": ["A Bader charge is not an oxidation state: in a salt it's usually smaller, and in an alloy it also counts how the atoms share the space.", "Our own script averages the atoms' charges, and gives any maximum of the density on a bond between two like atoms of a non-metal or metalloid to those atoms.", "The values leave out spin–orbit coupling.", "The remaining notes are on the crystal's structure and ground state.", "Nearly all the compounds of Fr from which the hull is built are copies of like elements' compounds, so a missing competing phase is likelier than usual."], "caution": "The crystal's structure or ground state is in some doubt; see the notes after the results.", "structure": {"cell": {"a": 6.629, "c": 8.129}, "sites": [["Fr", "1a", 0, 0, 0], ["Fr", "2d", "1/3", "2/3", 0.3265], ["Pb", "1b", 0, 0, 0.5], ["Hg", "2d", "1/3", "2/3", 0.839], ["F", "3e", 0.5, 0, 0], ["F", "6i", 0.1708, 0.8292, 0.673]], "relaxed_in": "r²SCAN", "starting_structure": "a guess, made by putting other elements into another crystal's structure, with its cell estimated from like compounds, by learned potentials and a fit to DFT's volumes"}, "values": {"mean_charges_e": {"Fr": 0.94, "Pb": 1.6, "Hg": 1.29, "F": -0.78}, "mean_basin_volumes_Å3": {"Fr": 37.7, "Pb": 20.3, "Hg": 17.9, "F": 15.6}}, "ground_state": {"method": "r²SCAN", "program": "our DFT code", "energy_above_hull_meV_per_atom": 0, "magnetic_order": "none"}, "notes_on_the_results": {"notes": ["The remaining notes are on the crystal's structure and ground state.", "Spin–orbit coupling narrows the gap in r²SCAN little, if at all. In our tests on such compounds of Pb, Bi or Po, that gap was typically 20 to 30% narrower than HSE06's, which may itself be too wide."]}, "run_times": {"this_property": ["Our DFT code, r²SCAN single point with Bader charges (15 atoms, 144 k-points): 45 s on 4 vCPUs (Intel Xeon)."]}}